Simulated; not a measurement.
{"formula": "Ga4GeS7", "space_group": "Pc", "property": "band gap", "method": {"name": "HSE06, without phonons or spin–orbit coupling, but for the values that name the coupling", "program": "dft", "known_error": "In our tests on 150 semiconductors to which it gave 1 to 4 eV, HSE06 missed the measured gap by 0.3 eV on average, and was up to about 1 eV too narrow in ionic ones."}, "notes": ["HSE06's band edges were sought on its k-mesh, at points where the ground state's bands lie at or near their edges, and where its own levels pointed to a narrower gap. So a place that symmetry doesn't fix is usually taken from those bands, and is only rough.", "Coordinates of k are in the reciprocal axes of the conventional cell."], "values": {"band_gap_eV": 3.27, "gap_type": "indirect", "valence_top_at": "near k = (0.37, 0, −0.05)", "conduction_bottom_at": "Γ", "least_direct_gap_eV": 3.32, "least_direct_gap_at": "Γ", "band_gap_with_spin_orbit_eV": 3.26}, "structure": {"cell": {"a": 7.221, "b": 6.451, "c": 12.467, "beta": 107.14}, "sites": [["Ga", "2a", 0, 0.0748, 0], ["Ga", "2a", 0.2566, 0.4228, 0.5094], ["Ga", "2a", 0.3794, 0.2497, 0.2459], ["Ga", "2a", 0.5153, 0.0823, 0.0035], ["Ge", "2a", 0.8726, 0.3213, 0.223], ["S", "2a", 0.0976, 0.0572, 0.1937], ["S", "2a", 0.2206, 0.2492, 0.9305], ["S", "2a", 0.3569, 0.4192, 0.6951], ["S", "2a", 0.4866, 0.2566, 0.4415], ["S", "2a", 0.6151, 0.0608, 0.1971], ["S", "2a", 0.7324, 0.2665, 0.95], ["S", "2a", 0.9668, 0.2579, 0.4321]], "relaxed_in": "r²SCAN", "starting_structure": "a guess, made by putting other elements into another crystal's structure, and relaxing or resizing it with learned potentials"}, "ground_state": {"method": "r²SCAN", "program": "dft", "energy_above_hull_meV_per_atom": 7, "band_gap_eV": 2.71, "magnetic_order": "none"}, "notes_on_the_results": {"notes": ["The gap with spin–orbit coupling is HSE06's, less the 0.01 eV that the coupling takes from the gap in r²SCAN on this structure."]}, "run_times": {"this_property": ["HSE06 single point with band energies (24 atoms, 24 k-points, bands at 5 k-points): 62 s on 32 vCPUs (AMD EPYC).", "r²SCAN+SOC single point with band energies (24 atoms, 24 k-points, with a search for the band edges over many further k-points): 2.6 min on 16 vCPUs (AMD EPYC).", "Together these used 75 vCPU-minutes.", "Of these, the runs added for a study of the band edges with spin–orbit coupling (methods run: r²SCAN+SOC) used 42 vCPU-minutes.", "A calculation may also rest on runs that weren't added for it."]}}